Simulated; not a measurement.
{"series": "Substitutional Bi at the 1/2⟨110⟩ edge dislocation in fcc elements", "what_changes": "the host", "about": "These values are gathered from the members' own records, and the series may have further members that aren't given here. A pair of members is compared in the methods that have both. The methods disagree on it if two put it in opposite orders, each by more than any stated margin, and it's otherwise too close to tell if one is within that margin. Signs are counted likewise. A percentage is null where the mean size is within the margin. Agreement between methods doesn't show that they're right.", "quantities": [{"quantity": "the binding energy at the best place found, in eV (positive for attraction)", "methods_and_checks": ["Plane-wave PAW DFT, on periodic arrays of dislocations 1 to 4 nm apart. PBEsol relaxed the structures, or RPBE those of Fe, Co and Ni, and the other methods are single points. This kind of calculation narrowly missed its check against measurements. r²SCAN gave 9 of 13 bindings within a factor of 1.5 (median error 18%), while H in Al, N in Fe, O in Ta and Ag in Al were 36 to 70% too weak. Differences between like cases had 13 of 16 signs right, but a median error of 53%, where 50% was allowed. That covers only the hosts Al, Fe, Ni, Cu, Ag, Ta and W."], "members": [{"member": "Al"}, {"member": "Ni"}, {"member": "Cu"}, {"member": "Rh"}, {"member": "Pd"}, {"member": "Ag", "RPBE": 0.3}, {"member": "Ir"}, {"member": "Pt"}, {"member": "Au", "note": "Its record lists doubts."}]}]}